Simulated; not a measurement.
{"reaction": "TiH3Br + H2 → TiH4 + HBr", "what": "Hydrogenolysis in the gas: one H of H2 takes the place of Br on Ti, and that leaves with the other.", "about": "One reaction of two uncharged molecules in the gas. The first is a precursor for atomic layer or chemical vapour deposition, a fragment of one or the product of its earlier exchanges, and the other a co-reactant, etchant, by-product or radical that it may meet. Such reactions run where doses overlap, and are only analogues of those on a surface. The reaction was listed by rule, so the same pair may react faster in another way, and its molecules may never have been made. Each is taken as a monomer, though some, such as BH3 and many of Al's, dimerise. Formulas show which atoms are joined, and no multiple bonds.", "method": {"program": "PySCF 2.15.1, in Gaussian basis sets with density fitting. Elements beyond Kr have scalar-relativistic core potentials, and lighter ones no relativity.", "search": "The learned potential OrbMol-v2 searched each molecule's shapes, conformers and spins. It sought the path from random guesses with the bonds half made, and by drawing the free molecules together, and followed each saddle down on both sides. Isomers of one complex are taken to interconvert freely.", "structures": "The lowest few forms of each molecule and the lowest path's saddles were relaxed in ωB97X-D3(BJ), in def2-TZVP with def2-SVP on C and H. So were that path's intermediates, and the reactants' complex and the deepest one where the potential binds them by over 34 kJ/mol, in one whole spin. That functional also gave the harmonic vibrations (by finite differences), the dipoles, the Mayer bond orders and the Hirshfeld charges, whose free atoms are spherical, spin-restricted Hartree–Fock ones.", "energies": "Single points on those structures in def2-TZVPD, with no counterpoise correction. ωB97M-V is the main method, and each molecule has the spin that is lowest in it. Open shells are unrestricted, and so is a singlet saddle, pair's complex or molecule with a partly filled d shell, where ωB97X-D3(BJ) finds that lower. Those states were tested for stability only in that functional, from which the others start. The d⁰ molecules of Cr, Ru and Os were tested too, unless a doubt says otherwise, but are taken as open shells only where all four functionals prefer that by 8 kJ/mol or more, since exact exchange favours it. Other singlet molecules are restricted and untested. r²SCAN has no exact exchange, and usually puts barriers too low. Spin–orbit coupling is left out, but for the levels of free O, OH and halogen atoms, which are from separate first-order PBE0 runs in our DFT code.", "CCSD(T)": "On restricted Hartree–Fock orbitals with a frozen core, in def2-TZVPP, plus MP2's change on going to def2-QZVPP. It isn't extrapolated to a complete basis. Transition metals' outer s and p shells, and the d shells of Ga to Br and In to I, are correlated in these valence bases with no counterpoise correction, which overbinds their saddles and complexes (by up to 26 kJ/mol, or 39%, in a few tests in MP2).", "thermal_terms": "Ideal gases at 1 bar, of rigid rotors with unscaled harmonic vibrations, each in one conformer. The entropy of modes under about 100 cm⁻¹ is damped by Grimme's formula. All the methods share these terms.", "rates": "Transition-state theory from the free reactants over each saddle, with Eckart's tunnelling. That is in series with their meeting, as hard spheres 5 Å across, and with the products' parting, by detailed balance with such a meeting (or for a single product, with its falling apart at kT/h). They're forward rates, in the limit of high pressure, with any complex in a steady state. An error of 10 kJ/mol changes one eightfold at 300 °C. The shared entropies' error can be tenfold too, and isn't in the spread."}, "known_errors": ["Against measurements on small molecules, ωB97M-V missed three of our five marks. Its reaction enthalpies are off by 7 kJ/mol on average (8%) in 27 cases with no transition metal, which passed, and by 20 (24%) in 14 with one, which missed. Its 16 rates of abstraction are off threefold on average, which passed. Its 12 other rates are off twentyfold, and their changes between like cases by 106%, which missed. The worst are its only two of transition metals: Ti(NMe2)4 with NH3 is ten million times too slow, for no known reason, and Fe(CO)4 with H2, which changes spin, 20,000 times too fast. Its 20 activation energies are off by 7 kJ/mol (42%), which missed. In that order CCSD(T), which lacks that Ti case, is off by 6%, 16%, elevenfold, eightfold and 21%. Four more cases have no calculated rate. Nearly all the rates are of silanes and germanes, and none is of Mo, W, Ru, Rh or Ir, nor of an exchange between centres, a silylation, an addition to an oxo or a transfer of O.", "In 47 random cases with a rate, most of them small, a separate search from other random starts gave one over ten times higher in 1 (2%), by 300,000 times, and over ten times lower in 2.", "DFT refines only the potential's lowest saddle for a stage, unless that fails. "], "molecules": {"TiH3Br": {"spin": "singlet", "reacting_bonds": ["Ti–Br 2.31 Å, order 1.13"], "dipole_D": 0.68, "symmetry_number": 3}, "H2": {"spin": "singlet", "reacting_bonds": ["H–H 0.76 Å, order 1.00"], "dipole_D": 0.0, "symmetry_number": 2}, "TiH4": {"spin": "singlet", "reacting_bonds": ["Ti–H 1.69 Å, order 0.97"], "dipole_D": 0.0, "symmetry_number": 12}, "HBr": {"spin": "singlet", "reacting_bonds": ["H–Br 1.42 Å, order 0.99"], "dipole_D": 0.95, "symmetry_number": 1}}, "reaction_enthalpy_at_298_K_kJ_mol": {"ωB97M-V": 193.2, "PW6B95-D3(BJ)": 203.9, "PBE0-D3(BJ)": 200.8, "r²SCAN-D4": 213.1, "CCSD(T)": 209.9, "range": "19.9 kJ/mol, 10% of their mean size", "signs": "agree"}, "of_which_zero_point_kJ_mol": 0.2, "reaction_entropy_at_298_K_J_mol_K": 8.7, "ωB97M-V_reaction_free_energy_at_1_bar_kJ_mol": {"100 °C": 190.0, "200 °C": 189.5, "300 °C": 189.1, "400 °C": 188.8}, "paths": [{"whole_spin": "singlet", "tries": 64, "path": "The lowest found. A lower one may exist.", "stages": [{"no_barrier": "On the potential the free products can fall together into the reactants' complex with no barrier. ωB97X-D3(BJ) single points at 22 places on that approach, from +0 to -231 kJ/mol over those molecules in their lowest spins, show none over 4 kJ/mol, though one between two of them wouldn't show, and that functional and basis tend to bind more than ωB97M-V does."}]}], "rates": {"no_saddle": "The methods enter only by the reaction's free energy, so their agreement says nothing of the rate's error.", "°C": [100, 200, 300, 400], "log10_rate_constant_cm3_per_molecule_and_s": {"ωB97M-V": [-36.0, -30.3, -26.5, -23.9], "PW6B95-D3(BJ)": [-37.5, -31.5, -27.5, -24.8], "PBE0-D3(BJ)": [-37.1, -31.1, -27.2, -24.5], "r²SCAN-D4": [-38.8, -32.5, -28.4, -25.5], "CCSD(T)": [-38.3, -32.1, -28.1, -25.2], "range": [2.8, 2.2, 1.9, 1.6]}, "ωB97M-V_log10_chance_per_collision": [-27.2, -21.5, -17.8, -15.2], "ωB97M-V_limited_at_300_°C_by": "the products' parting, so this is only a ceiling, and the need to line up can make the real rate far lower"}, "run_times": ["search over shapes, conformers and spins, with the learned potential OrbMol-v2, 4 runs (2 to 5 atoms): 12 to 17 s each on 4 vCPUs (AMD EPYC, Intel Xeon).", "ωB97X-D3(BJ) relaxations and vibrations, and single points in four functionals, in PySCF, 4 runs (2 to 5 atoms): 8 to 59 s each on 4 vCPUs (AMD EPYC).", "search for a reaction's path, with the learned potential OrbMol-v2 (7 atoms): 136 s on 16 vCPUs (AMD EPYC).", "ωB97X-D3(BJ) single points along a path, in PySCF (7 atoms): 120 s on 4 vCPUs (AMD EPYC).", "CCSD(T) in a triple-zeta basis, and MP2 in that and a quadruple-zeta one, in PySCF, 4 runs (2 to 5 atoms): 4 to 130 s each on 4 vCPUs (AMD EPYC)."]}